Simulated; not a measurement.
{"material": "Pm-3m Ti₃InN(100) on P-4m2 InGaSb₂(001) [zincblende (100)]", "family": "metals on semiconductors and insulators", "design": {"substrate": "InGaSb2", "film": "Ti3InN", "fit": 1}, "method": "One abrupt interface between two stoichiometric slabs in vacuum, at 0 K, with the film strained to the substrate. Indices are on the axes of each space group's standard setting. Each crystal was relaxed beforehand in r²SCAN+rVV10 in VASP. The learned potential PET-MAD ranked its faces and endings, and with D3 chose the arrangement, and but for magnetic metals and some other magnets set the film's thinning and inner displacements and each slab's far face, which DFT holds as they are. r²SCAN+rVV10 in our DFT code (PAW, 480 eV, dipole correction) relaxed up to 6 Å on each side of the interface, and the same atoms of each slab alone, for up to three pairs of endings. The values are those of the pair with the highest work of separation less the cost of its two cuts, which is the potential's less what the bare slabs gain in DFT. Band edges are those of the unstrained bulk crystals in HSE06, plus any spin–orbit shift from r²SCAN in VASP, lined up by the atoms' potentials in each slab's middle, and followed to the interface along any field there.", "check_against_measurements": {"summary": "The barriers were compared with published measurements on 249 pairs, whatever face was measured and with a pair's two barriers related by its measured gap, and were 0.45 eV off for electrons and 0.53 for holes (root mean square), with the largest misses on wide gaps. Their differences between two substrates under one metal beat predicting none, though for electrons only narrowly without the gaps of over 5 eV, but those between two metals on one substrate didn't: they were 0.44 eV off against 0.38, though 70% of those measured at 0.2 eV or more had the right sign. The works were compared with those of 62 pairs, mostly from liquid drops on ceramics or glass and then raised by 28% (the median by which the solid metals' calculated surface energies exceed their liquids' measured surface tensions), and were 0.76 J/m² too high on average, most of all on nitrides, SiC and diamond, and their differences were worse than predicting none (1.04 against 0.54 J/m²). The dipole is unchecked. Where two metals' barriers were calculated to differ by 0.65 eV or more, the measured difference was typically a third of that, so a ranking of metals is the calculation's, and may not hold in real contacts. The 25 electron barriers that were calculated at 0.6 eV or less, with 1.5 eV or more for holes, were 0.5 eV too low on average. About a fifth of the library was added after this comparison: most of its magnets, ordered alloys and semimetals, every crystal of over 24 atoms, and those with Pr, Nd or a noble gas. Eleven electron barriers with those metals, seven of them Cr's, were then 0.77 eV off, or 0.43 without Cr on BN, which was 2.2 eV too low. Three more were stopped unfinished.", "properties": {"electron barrier": {"bar": "missed, with an error in a change of substrate of 0.63 eV, against a bar of 0.40 and 1.31 for predicting no change", "least_change_taken_as_resolved": "0.65 eV"}, "hole barrier": {"bar": "missed, with an error in a change of substrate of 0.80 eV, against a bar of 0.40 and 1.71 for predicting no change", "least_change_taken_as_resolved": "0.8 eV"}}, "failed": {"a barrier's change between two metals on one substrate": "an error of 0.44 eV, against a bar of 0.40 and 0.38 for predicting no change", "work of separation": "an error in a change of 1.04 J/m², against a bar of 0.45 and 0.54 for predicting no change"}}, "warnings": ["Under this face, InGaSb₂'s ordered cell has planes with unlike shares of In and Ga, where a random alloy's are alike. So its bare levels and the values belong to this ordering and ending, and needn't be the alloy's.", "InGaSb₂ is a small ordered cell, which stands for a crystal whose mixed atoms are usually disordered. Its gap and band edges may differ from a random one's by a few tenths of an eV.", "Nothing tests how far the two crystals would react in time, or whether this interface could be grown. Other faces, endings or oxygen contents can give very different values."], "caution": "Some of these results are doubtful; see the notes after them.", "substrate": {"formula": "InGaSb2", "space_group": "P-4m2", "lattice_lengths_A": [4.445, 4.445, 6.388], "face": "(001)", "cells_in_the_ending": 2, "outer_planes_before_relaxing": "Ga, Sb₂ at 1.5 Å", "on_the_relaxed_bare_face": "each element's outermost atom lies at a depth of 0.0 Å for Sb, 0.0 Å for Ga and 1.8 Å for In", "hse06_gap_eV": 0.11, "r2scan_rvv10_gap_without_spin_orbit_coupling_eV": 0.06, "spin_orbit_coupling_included": true, "bare_ionisation_energy_eV": 4.36, "bare_electron_affinity_eV": 4.25}, "film": {"formula": "Ti3InN", "space_group": "Pm-3m", "lattice_lengths_A": [4.179, 4.179, 4.179], "face": "(100)", "cells_in_the_ending": 1, "outer_planes_before_relaxing": "Ti₂N, TiIn at 2.1 Å", "on_the_relaxed_bare_face": "each element's outermost atom lies at a depth of 0.0 Å for N, 0.2 Å for Ti and 2.4 Å for In", "note": "The lattice lengths are the unstrained crystal's, and the bare levels the strained film's.", "bare_work_function_eV": 3.65}, "fit": "5 cells of Ti₃InN(100) on 4 of InGaSb₂(001), with [02-1] along [010], in 79.0 Å² and 139 atoms; the film is strained by −4.9% and −4.9% in the plane and +5.9% along its normal", "values": {"electron_barrier_eV": 0.14, "hole_barrier_eV": -0.03, "work_of_separation_J_per_m2": 2.16, "shortest_distance_across_A": 2.6, "interface_dipole_eV": -0.74}, "standard_errors": {"electron_barrier_eV": 0.2, "hole_barrier_eV": 0.2, "interface_dipole_eV": 0.2}, "definitions": {"electron_barrier_eV": "The substrate's conduction edge less the Fermi level.", "hole_barrier_eV": "The Fermi level less the substrate's valence edge.", "work_of_separation_J_per_m2": "The energy to part the interface into two relaxed slabs, with the film still strained.", "shortest_distance_across_A": "The shortest distance between an atom of the substrate and one of the film.", "interface_dipole_eV": "How far joining raises the film's levels against the substrate's, from where a common vacuum level puts them.", "standard_errors": "Rough allowances for tied endings, a field in a slab, charge in r²SCAN's bands or a semimetal's gap on the k-mesh. They aren't statistical, and leave out the method's own error."}, "search": ["the learned potential PET-MAD, with D3's dispersion, relaxed 32 placings of 4 pairs of endings, and has a work of separation of 2.42 J/m² for this one", "InGaSb₂(001) is made neutral by a partly filled outer plane, and ends, before relaxing and in 2 cells of its face, in Ga, Sb₂ at 1.5 Å", "Ti₃InN ends, before relaxing and in one cell of its face, in Ti₂N, TiIn at 2.1 Å", "InGaSb₂'s indices are on its ordered cell's axes, and its (001) is the (100) face of its parent zincblende"], "other_endings": ["in the same DFT with InGaSb₂ ending in In, Sb₂ at 1.7 Å, which ranks 0.13 J/m² behind: electron barrier 0.07 eV, hole barrier 0.04 eV, dipole −0.49 eV and work of separation 2.07 J/m², with a bare ionisation energy of 4.17 eV for InGaSb₂ and Ti–Sb nearest across (its joined cell's furthest atom, of Sb, moved 2.20 Å; less sure, for charge in r²SCAN's own bands, a rearranged joined cell, a rearranged bare slab and the start of a reaction or of mixing)", "in the same DFT with Ti₃InN ending in TiIn, Ti₂N at 2.1 Å, which ranks 0.80 J/m² behind: electron barrier −0.07 eV, hole barrier 0.18 eV, dipole +0.21 eV and work of separation 1.36 J/m², with a bare work function of 4.39 eV for Ti₃InN and Ti–Ga nearest across (its joined cell's furthest atom, of Ga, moved 0.78 Å; less sure, for charge in r²SCAN's own bands, a negative barrier and a rearranged bare slab)"], "bonding": "shortest distance across 2.60 Å (Ti–Ga, the film's atom first); contacts within 1.17 times their covalent radii and 0.7 Å of both atoms' shortest: Ti–Ga 10.1 per nm² at 2.60–3.04 Å, Ti–Sb 19.0 per nm² at 2.74–3.41 Å", "structure": {"cell_A": [[0.0, 8.889, 0.0], [-8.889, 0.0, 0.0], [0.0, 0.0, 50.4]], "symbols": "Ga Sb Sb In In Sb Sb Ga Ga Sb Sb In In Sb Sb Ga Ga Sb Sb In In Sb Sb Ga Ga Sb Sb In In Sb Sb Ga Ga Sb Sb In In Sb Sb Ga Ga Sb Sb In In Sb Sb Ga Ga Sb Sb In In Sb Sb Ga Ga Sb Sb In In Sb Sb Ga Ti In Ti Ti N Ti In Ti Ti N Ti In Ti Ti N Ti In Ti Ti N Ti In Ti Ti N Ti In Ti Ti N Ti In Ti Ti N Ti In Ti Ti N Ti In Ti Ti N Ti In Ti Ti N Ti In Ti Ti N Ti In Ti Ti N Ti In Ti Ti N Ti In Ti Ti N Ti In Ti Ti N", "substrate_atoms": 64, "positions_from_the_learned_potential_A": [[-2.22, 6.67, 7.04], [-6.67, 4.73, 7.05], [-2.22, 4.17, 7.04], [-8.89, 0.0, 8.83], [-0.0, 4.45, 8.83], [-0.0, 6.67, 10.57], [-8.88, 2.23, 10.56], [-2.22, 6.67, 12.03], [-2.22, 2.22, 12.03], [-6.67, 4.44, 13.52], [-2.22, 4.44, 13.52], [0.0, 0.0, 15.23], [0.0, 4.44, 15.23], [0.0, 6.67, 16.93], [0.0, 2.22, 16.93], [-2.22, 6.67, 18.42], [-2.22, 2.22, 18.42], [-6.67, 4.44, 19.91], [-2.22, 4.44, 19.91], [0.0, 0.0, 21.62], [0.0, 4.44, 21.62], [0.0, 6.67, 23.32], [0.0, 2.22, 23.32], [-2.22, 6.67, 24.81], [-2.22, 2.22, 24.81], [-6.57, 4.41, 26.29], [-2.34, 4.49, 26.27], [-0.03, 0.0, 27.8], [-0.03, 4.72, 27.75], [-1.29, 7.66, 30.14], [-0.89, 2.35, 29.45], [-3.53, 2.38, 30.05], [-6.67, 2.22, 7.04], [-2.22, 0.28, 7.05], [-6.66, 8.61, 7.04], [-4.44, 4.45, 8.83], [-4.44, 0.0, 8.83], [-4.45, 2.23, 10.57], [-4.44, 6.67, 10.56], [-6.67, 2.22, 12.03], [-6.67, 6.67, 12.03], [-2.22, 0.0, 13.52], [-6.67, 0.0, 13.52], [-4.44, 4.44, 15.23], [-4.44, 0.0, 15.23], [-4.44, 2.22, 16.93], [-4.44, 6.67, 16.93], [-6.67, 2.22, 18.42], [-6.67, 6.67, 18.42], [-2.22, 0.0, 19.91], [-6.67, 0.0, 19.91], [-4.44, 4.44, 21.62], [-4.44, 0.0, 21.62], [-4.44, 2.22, 23.32], [-4.44, 6.67, 23.32], [-6.67, 2.22, 24.81], [-6.67, 6.67, 24.81], [-2.37, 8.88, 26.26], [-6.49, 8.87, 26.37], [-4.43, 4.07, 28.18], [-4.29, 0.09, 28.49], [-6.77, 0.73, 30.21], [-5.01, 6.21, 30.05], [-8.45, 4.55, 30.28], [-4.1, 8.71, 43.09], [-6.77, 0.71, 43.36], [-4.99, 1.6, 41.07], [-5.88, 7.82, 41.07], [-4.1, 8.71, 40.96], [-4.1, 8.71, 38.83], [-6.77, 0.71, 38.83], [-4.99, 1.61, 36.65], [-5.88, 7.82, 36.66], [-4.11, 8.71, 36.65], [-4.08, 8.72, 34.49], [-6.76, 0.73, 34.46], [-5.01, 1.61, 32.15], [-5.86, 7.83, 32.13], [-4.06, 8.73, 32.43], [-0.55, 1.6, 43.09], [-3.21, 2.49, 43.36], [-1.43, 3.38, 41.07], [-2.33, 0.71, 41.07], [-0.55, 1.6, 40.96], [-0.54, 1.6, 38.83], [-3.21, 2.49, 38.83], [-1.45, 3.38, 36.65], [-2.33, 0.71, 36.64], [-0.55, 1.6, 36.66], [-0.57, 1.61, 34.52], [-3.22, 2.49, 34.42], [-1.49, 3.34, 32.03], [-2.31, 0.73, 31.96], [-0.55, 1.58, 32.51], [-2.32, 5.16, 43.09], [-4.99, 6.04, 43.36], [-3.21, 6.94, 41.07], [-4.1, 4.27, 41.07], [-2.33, 5.16, 40.96], [-2.32, 5.16, 38.83], [-4.99, 6.05, 38.83], [-3.21, 6.94, 36.64], [-4.1, 4.27, 36.64], [-2.33, 5.16, 36.65], [-2.34, 5.13, 34.48], [-4.98, 6.06, 34.43], [-3.17, 6.95, 32.06], [-4.13, 4.28, 32.01], [-2.35, 5.13, 32.41], [-7.66, 6.94, 43.09], [-1.44, 7.82, 43.36], [-8.55, 8.71, 41.07], [-0.55, 6.05, 41.07], [-7.66, 6.93, 40.96], [-7.66, 6.93, 38.83], [-1.43, 7.82, 38.83], [-8.55, 8.71, 36.65], [-0.55, 6.04, 36.66], [-7.66, 6.93, 36.68], [-7.64, 6.94, 34.55], [-1.43, 7.82, 34.45], [-8.52, 8.72, 32.15], [-0.53, 6.01, 32.2], [-7.64, 6.95, 32.5], [-5.88, 3.38, 43.09], [-8.55, 4.27, 43.36], [-6.77, 5.16, 41.07], [-7.66, 2.49, 41.07], [-5.88, 3.38, 40.96], [-5.88, 3.38, 38.83], [-8.55, 4.27, 38.83], [-6.76, 5.16, 36.65], [-7.66, 2.5, 36.65], [-5.88, 3.38, 36.65], [-5.88, 3.4, 34.49], [-8.55, 4.27, 34.45], [-6.75, 5.19, 32.1], [-7.73, 2.58, 32.01], [-5.91, 3.39, 32.43]], "relaxed_positions_A": [[-2.22, 6.67, 7.04], [-6.67, 4.73, 7.05], [-2.22, 4.17, 7.04], [-8.89, 0.0, 8.83], [0.0, 4.45, 8.83], [-0.0, 6.67, 10.57], [-8.88, 2.23, 10.56], [-2.22, 6.67, 12.03], [-2.22, 2.22, 12.03], [-6.67, 4.44, 13.52], [-2.22, 4.44, 13.52], [0.0, 0.0, 15.23], [0.0, 4.44, 15.23], [0.0, 6.67, 16.93], [0.0, 2.22, 16.93], [-2.22, 6.67, 18.42], [-2.22, 2.22, 18.42], [-6.67, 4.44, 19.91], [-2.22, 4.44, 19.91], [0.0, 0.0, 21.62], [0.0, 4.44, 21.62], [0.0, 6.67, 23.32], [0.0, 2.22, 23.32], [-2.22, 6.67, 24.81], [-2.22, 2.22, 24.81], [-6.59, 4.41, 26.3], [-2.36, 4.49, 26.28], [-0.04, -0.07, 27.84], [-0.05, 4.87, 27.76], [-1.24, 7.66, 30.22], [-0.86, 2.41, 29.44], [-3.56, 2.35, 30.03], [-6.67, 2.22, 7.04], [-2.22, 0.28, 7.05], [-6.66, 8.61, 7.04], [-4.44, 4.45, 8.83], [-4.44, 0.0, 8.83], [-4.45, 2.23, 10.57], [-4.44, 6.67, 10.56], [-6.67, 2.22, 12.03], [-6.67, 6.67, 12.03], [-2.22, 0.0, 13.52], [-6.67, 0.0, 13.52], [-4.44, 4.44, 15.23], [-4.44, 0.0, 15.23], [-4.44, 2.22, 16.93], [-4.44, 6.67, 16.93], [-6.67, 2.22, 18.42], [-6.67, 6.67, 18.42], [-2.22, 0.0, 19.91], [-6.67, 0.0, 19.91], [-4.44, 4.44, 21.62], [-4.44, 0.0, 21.62], [-4.44, 2.22, 23.32], [-4.44, 6.67, 23.32], [-6.67, 2.22, 24.81], [-6.67, 6.67, 24.81], [-2.36, 8.88, 26.26], [-6.51, 8.88, 26.37], [-4.46, 4.04, 28.17], [-4.32, 0.17, 28.41], [-6.77, 0.67, 30.28], [-4.98, 6.24, 30.03], [-8.45, 4.6, 30.31], [-4.09, 8.71, 43.15], [-6.76, 0.7, 43.42], [-4.98, 1.6, 41.13], [-5.87, 7.82, 41.13], [-4.09, 8.71, 41.02], [-4.09, 8.71, 38.89], [-6.76, 0.71, 38.89], [-4.98, 1.6, 36.67], [-5.87, 7.82, 36.69], [-4.09, 8.71, 36.72], [-4.1, 8.71, 34.51], [-6.76, 0.72, 34.48], [-4.98, 1.62, 32.18], [-5.83, 7.78, 32.19], [-4.06, 8.72, 32.44], [-0.54, 1.6, 43.15], [-3.2, 2.48, 43.42], [-1.43, 3.37, 41.13], [-2.32, 0.71, 41.13], [-0.54, 1.59, 41.02], [-0.54, 1.59, 38.89], [-3.2, 2.48, 38.89], [-1.42, 3.37, 36.68], [-2.32, 0.71, 36.67], [-0.54, 1.6, 36.72], [-0.55, 1.59, 34.53], [-3.2, 2.48, 34.44], [-1.55, 3.32, 32.09], [-2.3, 0.7, 32.01], [-0.54, 1.59, 32.52], [-2.32, 5.15, 43.15], [-4.98, 6.04, 43.42], [-3.2, 6.93, 41.13], [-4.09, 4.26, 41.13], [-2.32, 5.15, 41.02], [-2.31, 5.15, 38.89], [-4.98, 6.04, 38.89], [-3.21, 6.93, 36.68], [-4.09, 4.26, 36.67], [-2.32, 5.15, 36.72], [-2.32, 5.13, 34.51], [-4.97, 6.03, 34.45], [-3.18, 6.92, 32.11], [-4.14, 4.3, 32.04], [-2.34, 5.12, 32.42], [-7.65, 6.93, 43.15], [-1.43, 7.82, 43.42], [-8.54, 8.71, 41.13], [-0.54, 6.04, 41.13], [-7.65, 6.93, 41.02], [-7.65, 6.93, 38.89], [-1.43, 7.82, 38.89], [-8.54, 8.71, 36.69], [-0.54, 6.03, 36.68], [-7.65, 6.93, 36.75], [-7.64, 6.93, 34.57], [-1.44, 7.82, 34.47], [-8.52, 8.7, 32.26], [-0.53, 5.99, 32.29], [-7.64, 6.93, 32.51], [-5.87, 3.37, 43.15], [-8.54, 4.26, 43.42], [-6.76, 5.15, 41.13], [-7.65, 2.48, 41.13], [-5.87, 3.37, 41.02], [-5.87, 3.37, 38.89], [-8.54, 4.26, 38.89], [-6.75, 5.15, 36.68], [-7.65, 2.49, 36.68], [-5.87, 3.37, 36.71], [-5.86, 3.37, 34.5], [-8.53, 4.25, 34.47], [-6.72, 5.19, 32.15], [-7.74, 2.61, 31.97], [-5.9, 3.38, 32.42]], "largest_force_eV_per_A": 0.069}, "notes_on_the_results": {"known_limit": "Against measurements of liquid metals on crystals with a gap, this method's works of separation did worse than predicting no change. They are those of ideal, clean faces, and can be many times the measured ones, above all on diamond, SiC and nitrides. ", "warnings": ["InGaSb₂'s bare levels, and so the dipole, are those of its partly filled plane, and may be far from a real surface's. So may the line-up, where the crystals hardly bond.", "r²SCAN inverts InGaSb₂'s bands, at least with spin–orbit coupling, so its shifts are those of its p and s levels at Γ, which were told apart once beforehand. Its edges are less sure for that.", "The Fermi level has reached r²SCAN's own conduction band, whose carriers hold it back, so the barriers are less sure. The edges are read just behind the relaxed atoms.", "A negative barrier's size isn't reliable, since the edges were corrected after the charge had settled, and the k-mesh misses the band's extremum. It means that there is little or no barrier, and that the other is about the gap.", "The joined cell has rearranged, moving an atom of Ga in InGaSb₂ by 2.9 Å, and another search could end elsewhere.", "The crystals have begun to react or mix, and the values include that. These atoms have lost at least half of their shortest bonds to their own crystal, and are bonded to the other: 1 Sb of InGaSb₂ (from Ga to Ti) and 2 Ga of InGaSb₂ (from Sb to Ti).", "Alone, the slab of InGaSb₂ has rearranged, moving an atom of Ga by 1.4 Å. Its bare levels are that slab's, and the work is measured against it."]}, "run_times": ["structure search with the learned potential PET-MAD and D3 (139 atoms): 335 s on 16 vCPUs (AMD EPYC).", "r²SCAN+rVV10 potentials and edges of a bulk crystal in our DFT code (4 atoms): 4 s on 16 vCPUs (AMD EPYC).", "HSE06 band edges of a bulk crystal in our DFT code (4 atoms): 6 s on 16 vCPUs (AMD EPYC).", "r²SCAN+rVV10 relaxation of a slab in our DFT code, 7 runs (64 to 139 atoms): 69 to 483 s each on 16 vCPUs (AMD EPYC, Intel Xeon).", "r²SCAN+rVV10 single point of a slab in our DFT code, 3 runs (139 atoms): 191 to 343 s each on 60 vCPUs (AMD EPYC, Intel Xeon).", "r²SCAN+rVV10 single point of a slab in our DFT code, 4 runs (64 to 75 atoms): 70 to 92 s each on 16 vCPUs (AMD EPYC, Intel Xeon)."]}